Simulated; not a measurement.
{"property": "local vibrational modes of a defect", "host": "monoclinic ZrO₂", "formula": "ZrO2", "defect": "C on a site of O paired with Nb on a site of Zr", "symbol": "C_O–Nb_Zr", "charge": "-1", "space_group_of_the_host": "P2_1/c", "series": ["Local modes of C on a site of O paired with another defect, in monoclinic ZrO₂", "Local modes of C_O–Nb_Zr in monoclinic ZrO₂, by charge", "Local modes of C_O–Nb_Zr(-1) across hosts"], "method": "Every value is calculated by DFT, and not measured, in the plane-wave PAW program VASP 6.6.1, and is in the meta-GGA r²SCAN unless it's under another method's name. The cell has 72 sites, on the lattice of r²SCAN in our DFT code, with one mean-value k-point, a cutoff of 500 eV and the PAW files C_GW_new, Nb_sv_GW, O_GW_new and Zr_sv_GW. Its charge has a uniform background, and its forces no correction for that. Each run began with a rough one in PBEsol, from neutral atoms, whose mismatch in charge can set off a BRMIX warning there. The form and spin that it starts from were the lowest at this charge in HSE06, in a search of many sites, shapes and spins in our DFT code, on an earlier build, in which this charge is stable for some Fermi levels. That leaves out states whose carrier spreads into the host's bands. Such a search misses a lower form in about 4% of cases. r²SCAN relaxed that start, and moved the light atom (C#1) by ±0.02 Å along three axes. The other force constants began as the perfect supercell's in r²SCAN, with guessed springs for new bonds. Those that a local mode needs were then calculated, by further moves along it, until at least 95% of it lay along calculated moves. That analysis is by our own code. To compare methods, the screened hybrid HSE06 and the GGAs PBEsol and RPBE were each set to relax the defect in that cell, and to move it there along the highest of those modes, up to three (only the highest of a degenerate set), allowing for a small change in their shape. All keep that one lattice. Each method's own would change its values. There is no dispersion term, spin–orbit coupling, temperature or zero-point expansion of the lattice.", "lab_check": "For modes of heavier atoms, r²SCAN passed a check against 45 measured lines in semiconductors, with none in an oxide. It found no mode for one. Its harmonic values of the rest were 2.0% off on average and 9% at worst, and its changes between defects in one host were 8% off, with the right sign in 269 of the 270 that were over 3%. HSE06 was about 2% off, and PBEsol and RPBE 3 to 4% too low. Over both H and heavier atoms, 45 isotope shifts were 4.6% off. Most of the measured lines were read in abstracts, reviews and tables, and no mode in a gap of the host's bands was among them.", "known_error": "In 95 defects in oxides, nitrides and other crystals with wide gaps, a cell of about twice this size changed local modes by 0.5% on average and 2.6% at most, but for one that relaxed otherwise. A 2×2×2 k-mesh changed those of about 120 defects by 0.2% on average and 3% at most. Harder PAW files at 950 eV changed 115 defects' modes by 0.5% on average and 7% at most. Moving every atom changed three defects' by at most 0.2%. A mode near a band's edge can count as local in one cell and not in another, and one can be missed if it's weakly localised, above all in a gap, or if it lies mostly on a displaced neighbour. Under 1,000 cm⁻¹ HSE06's values, which come from its forces, are now and then rough. ", "definitions": "A local mode here lies outside the perfect crystal's phonon bands (over 1% above their top, or in a gap and 2.5% clear of them), and has at least 30% of its kinetic energy on the light atoms and their neighbours. The defect's other atoms may have modes of their own, which are given apart, and only where they were calculated and lie over 2% above the bands. The point group is that of the atoms within about 3 Å of the defect, to 0.05 Å. Modes that it makes degenerate are given as one, at their mean, since the cell's shape and its k-points can split them, and can lower the point group too. Wavenumbers are harmonic unless they're called anharmonic, and are for each element's commonest isotope. Whether a mode shows in infrared absorption or Raman scattering isn't calculated. A light atom's force constants and own wavenumbers are with every other atom held, along its three principal axes, and aren't lines of a spectrum. Its quartiles are those of the wavenumbers among which its kinetic energy along that axis is shared once all atoms move. Inside the host's bands these are rough, since they rest mostly on the perfect crystal's force constants, and are no sharp lines. A small v is a vacancy.", "structure_in_r²SCAN": {"shape": "One C lies on a 4-fold site of O, with 1 Nb at 1.93 Å, 3 Zr at 2.20 to 2.27 Å and 5 O at 2.63 to 2.82 Å. One Nb lies on a 7-fold site of Zr, with 1 C at 1.93 Å and 6 O at 2.03 to 2.28 Å. Those two atoms are 1.93 Å apart.", "point_group": "C1", "atoms_Å": {"C#1": "0.000 0.000 0.000", "Nb#2": "0.528 1.344 1.284", "Zr#3": "-1.614 -1.172 0.936", "Zr#4": "-1.190 0.960 -1.661", "Zr#5": "0.977 -1.617 -1.261", "O#6": "-0.600 2.549 -0.290", "O#7": "-0.510 -0.137 2.631", "O#8": "-2.450 -0.530 -0.969"}, "largest_force_left_eV/Å": 0.002}, "electrons_in_r²SCAN": {"net_spin_μB": 0, "least_gap_within_one_spin_at_the_k_point_eV": 2.9, "energies_of_other_net_spins_above_it_unrelaxed_eV": {"2 μB": 2.55}}, "top_of_the_host's_phonon_bands_in_r²SCAN": "806 cm⁻¹, from the force constants of a perfect cell of 144 sites. Those lack the long-range field of the longest longitudinal optical waves, which may lie higher, or in a gap. Without that field a gap among the optical bands can also close, and a mode in it then isn't listed.", "local_modes": [{"r²SCAN_wavenumber_cm⁻¹": 888, "degeneracy": 1, "lies": "10% above the host's phonon bands", "motion": "It mainly stretches Nb#2–C#1.", "shares_of_its_kinetic_energy": {"C#1": 0.81, "Nb#2": 0.03}, "moves_for_a_longest_of_1": {"C#1": "-0.23 -0.70 -0.67", "Nb#2": "0.01 0.05 0.05", "O#6": "-0.04 0.05 -0.06", "O#7": "-0.03 -0.06 0.05", "O#8": "0.11 0.05 0.01"}, "changes_of_bonds_with_those_moves": {"C#1–Nb#2": 1.07, "C#1–Zr#3": -0.25, "C#1–Zr#4": -0.32, "C#1–Zr#5": -0.78, "C#1–O#6": 0.62, "C#1–O#7": 0.64, "C#1–O#8": -0.7}, "isotopes_in_r²SCAN": [{"change": "¹³C in place of ¹²C at C#1", "wavenumber_cm⁻¹": 860, "shift_cm⁻¹": -27.9}], "by_method_cm⁻¹": {"r²SCAN": 888, "HSE06": 906, "PBEsol": 856, "RPBE": 873}, "methods'_range_as_%_of_their_mean": 5.6}], "light_atoms_in_r²SCAN": [{"atom": "C#1", "neighbours_Å": {"Nb#2": 1.932, "Zr#3": 2.203, "Zr#4": 2.258, "Zr#5": 2.271, "O#6": 2.634, "O#7": 2.684, "O#8": 2.688}, "principal_axes": [{"axis": "0.22 0.71 0.67", "force_constant_eV/Å²": 30.2, "own_wavenumber_cm⁻¹": 827, "quartiles_cm⁻¹": [890, 890, 890]}, {"axis": "0.36 0.58 -0.73", "force_constant_eV/Å²": 15.8, "own_wavenumber_cm⁻¹": 598, "quartiles_cm⁻¹": [550, 610, 660]}, {"axis": "0.91 -0.40 0.13", "force_constant_eV/Å²": 13.4, "own_wavenumber_cm⁻¹": 551, "quartiles_cm⁻¹": [450, 550, 610]}]}], "bonds_by_method_Å": {"C#1–Nb#2": {"r²SCAN": 1.932, "HSE06": 1.917, "PBEsol": 1.948, "RPBE": 1.94}}, "host_crystal": {"primitive_cell_Å": ["5.1534 0.0000 -0.0098", "0.0000 5.2249 0.0000", "-0.8617 0.0000 5.2606"], "supercell_matrices": {"72 sites": [[-1, 1, 1], [-1, -1, 1], [1, 0, 2]]}}, "run_times": ["r²SCAN relaxation, force constants and local modes, in VASP, in the small cell (72 atoms): 1,017 s on 16 vCPUs (AMD EPYC).", "HSE06 relaxation and displacements, in VASP, in the small cell (72 atoms): 1,762 s on 32 vCPUs (Intel Xeon).", "PBEsol relaxation and displacements, in VASP, in the small cell (72 atoms): 432 s on 16 vCPUs (AMD EPYC).", "RPBE relaxation and displacements, in VASP, in the small cell (72 atoms): 636 s on 16 vCPUs (AMD EPYC).", "r²SCAN single point at another spin, in VASP, in the small cell (72 atoms): 145 s on 16 vCPUs (AMD EPYC)."]}